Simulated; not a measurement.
{"material": "P-3m1 BaMg₂Bi₂(0001) on P2₁3 ZrOS(100)", "family": "junctions of semiconductors and insulators", "design": {"substrate": "ZrOS", "film": "BaMg2Bi2", "fit": 1}, "method": "One abrupt interface between two stoichiometric slabs in vacuum, at 0 K, with the film strained to the substrate. Indices are on the axes of each space group's standard setting. Each crystal was relaxed beforehand in r²SCAN+rVV10 in VASP. The learned potential PET-MAD ranked its faces and endings, and with D3 chose the arrangement, and but for magnetic metals and some other magnets set the film's thinning and inner displacements and each slab's far face, which DFT holds as they are. r²SCAN+rVV10 in our DFT code (PAW, 480 eV, dipole correction) relaxed up to 6 Å on each side of the interface, and the same atoms of each slab alone, for up to three pairs of endings. The values are those of the pair with the highest work of separation less the cost of its two cuts, which is the potential's less what the bare slabs gain in DFT. Band edges are those of the unstrained bulk crystals in HSE06, plus any spin–orbit shift, lined up by the atoms' potentials in each slab's middle, and followed to the interface along any field there. The spin–orbit shifts of BaMg₂Bi₂ are HSE06's own, on that build. They're how far the whole zone's edges move, against the mean potential, when the coupling is turned on. The spin–orbit shifts of ZrOS are from r²SCAN in VASP.", "check_against_measurements": {"summary": "The valence offsets were compared with published measurements on 103 pairs, whatever face was measured, and the conduction offsets on 40, many of them derived from measured gaps. They were 0.91 and 0.93 eV off (root mean square). Half of the valence offsets were within 0.38 eV, but 19 missed by over 1 eV, and the worst by 3.9 eV. Sorted afterwards, those with a face that is said to be made neutral by a partly filled plane, or with a warning of a field, did no better than predicting no change, and those with a gap of over 6 eV were about 1.2 eV off. The work and the dipole are unchecked. About a fifth of the library was added after this comparison: most of its magnets, ordered alloys and semimetals, every crystal of over 24 atoms, and those with Pr, Nd or a noble gas.", "properties": {"valence offset": {"bar": "missed, with a mean error in a change of 0.92 eV, against a bar of 0.35 and 1.76 for predicting no change", "least_change_taken_as_resolved": "0.95 eV"}, "conduction offset": {"bar": "missed, with a mean error in a change of 0.70 eV, against a bar of 0.35 and 1.42 for predicting no change", "least_change_taken_as_resolved": "0.95 eV"}}}, "warnings": ["Nothing tests how far the two crystals would react in time, or whether this interface could be grown. Other faces, endings or oxygen contents can give very different values."], "caution": "Some of these results are doubtful; see the notes after them.", "substrate": {"formula": "ZrOS", "space_group": "P2_13", "lattice_lengths_A": [5.708, 5.708, 5.708], "face": "(100)", "cells_in_the_ending": 1, "outer_planes_before_relaxing": "Zr, OS at 0.5 Å, OS at 1.5 Å, Zr at 2.0 Å", "on_the_relaxed_bare_face": "each element's outermost atom lies at a depth of 0.0 Å for Zr, 0.0 Å for O and 0.2 Å for S", "hse06_gap_eV": 3.47, "r2scan_rvv10_gap_without_spin_orbit_coupling_eV": 2.82, "spin_orbit_coupling_included": true, "bare_ionisation_energy_eV": 5.56, "bare_electron_affinity_eV": 2.09}, "film": {"formula": "BaMg2Bi2", "space_group": "P-3m1", "lattice_lengths_A": [4.86, 4.86, 8.248], "face": "(0001)", "cells_in_the_ending": 1, "outer_planes_before_relaxing": "Mg, Bi at 0.9 Å", "on_the_relaxed_bare_face": "each element's outermost atom lies at a depth of 0.0 Å for Mg, 0.6 Å for Bi and 3.0 Å for Ba", "note": "The lattice lengths are the unstrained crystal's, and the bare levels the strained film's.", "hse06_gap_eV": 0.49, "r2scan_rvv10_gap_without_spin_orbit_coupling_eV": 1.05, "spin_orbit_coupling_included": true, "bare_ionisation_energy_eV": 3.29, "bare_electron_affinity_eV": 2.8}, "fit": "5 cells of BaMg₂Bi₂(0001) on 3 of ZrOS(100), with [1-100] along [011], in 97.7 Å² and 201 atoms; the film is strained by −0.4% and −4.1% in the plane and +1.7% along its normal", "values": {"valence_offset_eV": 2.94, "conduction_offset_eV": -0.05, "work_of_separation_J_per_m2": 1.61, "shortest_distance_across_A": 1.94, "interface_dipole_eV": 0.67, "alignment": "between types I and II, as the two conduction edges are nearly level"}, "standard_errors": {}, "definitions": {"valence_offset_eV": "The film's valence edge less the substrate's.", "conduction_offset_eV": "The film's conduction edge less the substrate's.", "work_of_separation_J_per_m2": "The energy to part the interface into two relaxed slabs, with the film still strained.", "shortest_distance_across_A": "The shortest distance between an atom of the substrate and one of the film.", "interface_dipole_eV": "How far joining raises the film's levels against the substrate's, from where a common vacuum level puts them."}, "search": ["the learned potential PET-MAD, with D3's dispersion, relaxed 48 placings of 3 pairs of endings, and has a work of separation of 1.69 J/m² for this one", "ZrOS ends, before relaxing and in one cell of its face, in Zr, OS at 0.5 Å, OS at 1.5 Å, Zr at 2.0 Å", "BaMg₂Bi₂ ends, before relaxing and in one cell of its face, in Mg, Bi at 0.9 Å"], "other_endings": ["in the same DFT with ZrOS ending in OS, Zr at 0.5 Å, Zr at 1.4 Å, OS at 1.9 Å, which ranks 0.39 J/m² behind: valence offset +3.08 eV, conduction offset +0.09 eV, dipole −0.53 eV and work of separation 1.11 J/m², with a bare ionisation energy of 6.90 eV for ZrOS and Mg–O nearest across (its joined cell's furthest atom, of Mg, moved 2.12 Å; less sure, for a rearranged joined cell)", "in the same DFT with ZrOS ending in S, O at 1.0 Å, Zr at 1.5 Å, Zr at 2.3 Å, which ranks 0.77 J/m² behind: valence offset +3.42 eV, conduction offset +0.44 eV, dipole −1.01 eV and work of separation 0.73 J/m², with a bare ionisation energy of 7.72 eV for ZrOS and Mg–O nearest across (its joined cell's furthest atom, of S, moved 1.40 Å; less sure, for a rearranged joined cell)"], "bonding": "shortest distance across 1.94 Å (Mg–O, the film's atom first); contacts within 1.17 times their covalent radii and 0.7 Å of both atoms' shortest: Mg–O 3.1 per nm² at 1.94–2.08 Å, Mg–S 7.2 per nm² at 2.44–2.69 Å, Bi–Zr 4.1 per nm² at 2.84–3.45 Å", "structure": {"cell_A": [[5.708, 5.708, 0.0], [-11.416, 5.708, 0.0], [0.0, 0.0, 57.6]], "symbols": "Zr O S S O Zr Zr O S S O Zr Zr O S S O Zr Zr O S S O Zr Zr O S S O Zr Zr O S S O Zr Zr O S S O Zr Zr O S S O Zr Zr O S S O Zr Zr O S S O Zr Zr O S S O Zr Zr O S S O Zr Zr O S S O Zr Zr O S S O Zr Zr O S S O Zr Zr O S S O Zr Zr O S S O Zr Zr O S S O Zr Zr O S S O Zr Zr O S S O Zr Zr O S S O Zr Mg Bi Ba Bi Mg Mg Bi Ba Bi Mg Mg Bi Ba Bi Mg Mg Bi Ba Bi Mg Mg Bi Ba Bi Mg Mg Bi Ba Bi Mg Mg Bi Ba Bi Mg Mg Bi Ba Bi Mg Mg Bi Ba Bi Mg Mg Bi Ba Bi Mg Mg Bi Ba Bi Mg Mg Bi Ba Bi Mg Mg Bi Ba Bi Mg Mg Bi Ba Bi Mg Mg Bi Ba Bi Mg", "substrate_atoms": 126, "positions_from_the_learned_potential_A": [[-0.85, 7.12, 7.39], [-4.87, 6.28, 7.22], [-7.99, 5.13, 7.32], [-5.28, 9.0, 8.32], [-2.41, 8.04, 8.37], [-3.82, 6.67, 8.86], [-7.52, 3.85, 9.63], [-9.08, 5.13, 10.16], [-0.5, 6.21, 10.08], [-3.32, 8.07, 11.18], [-6.25, 3.42, 11.23], [-4.66, 10.37, 11.69], [-1.02, 7.54, 12.48], [-5.17, 6.25, 12.97], [-8.09, 5.24, 13.03], [-5.24, 9.03, 13.98], [-2.31, 8.02, 14.05], [-3.88, 6.73, 14.53], [-7.54, 3.88, 15.34], [-9.1, 5.17, 15.82], [-0.47, 6.18, 15.89], [-3.33, 8.09, 16.83], [-6.25, 3.39, 16.9], [-4.69, 10.39, 17.38], [-1.02, 7.54, 18.19], [-5.17, 6.25, 18.67], [-8.09, 5.24, 18.74], [-5.24, 9.03, 19.69], [-2.31, 8.02, 19.75], [-3.88, 6.73, 20.24], [-7.51, 3.87, 21.02], [-9.06, 5.16, 21.54], [-0.49, 6.2, 21.57], [-3.34, 8.07, 22.6], [-6.26, 3.42, 22.65], [-4.65, 10.39, 23.05], [-1.06, 7.53, 23.88], [-5.36, 6.14, 24.71], [-8.13, 5.27, 24.54], [-5.04, 9.11, 25.36], [-2.02, 7.72, 25.72], [-3.8, 6.88, 25.93], [-6.56, 7.12, 7.39], [-10.58, 6.28, 7.22], [3.43, 5.13, 7.32], [0.43, 3.29, 8.32], [-8.12, 8.04, 8.37], [-9.53, 6.67, 8.86], [-7.52, 9.56, 9.63], [2.34, 5.13, 10.16], [-6.2, 6.21, 10.08], [-9.02, 8.07, 11.18], [-6.25, 9.12, 11.23], [1.05, 4.66, 11.69], [-6.73, 7.54, 12.48], [0.54, 0.54, 12.97], [3.33, 5.24, 13.03], [0.47, 3.33, 13.98], [-8.02, 8.02, 14.05], [-9.58, 6.73, 14.53], [3.88, 3.88, 15.34], [2.31, 5.17, 15.82], [-6.18, 6.18, 15.89], [2.38, 2.38, 16.83], [-6.25, 9.1, 16.9], [1.02, 4.69, 17.38], [-6.73, 7.54, 18.19], [0.54, 0.54, 18.67], [3.33, 5.24, 18.74], [0.47, 3.33, 19.69], [-8.02, 8.02, 19.75], [-9.58, 6.73, 20.24], [-7.52, 9.58, 21.01], [2.33, 5.16, 21.51], [-6.16, 6.2, 21.67], [-9.03, 8.07, 22.55], [-6.24, 9.11, 22.63], [1.02, 4.68, 23.0], [-6.74, 7.56, 23.9], [0.47, 0.52, 24.37], [3.34, 5.21, 24.36], [0.57, 3.43, 25.28], [-7.93, 8.06, 25.48], [-9.61, 7.01, 25.69], [-0.85, 1.41, 7.39], [0.84, 6.28, 7.22], [-2.28, 5.13, 7.32], [-5.28, 3.29, 8.32], [-2.41, 2.33, 8.37], [1.88, 6.67, 8.86], [-1.81, 3.85, 9.63], [-3.37, 5.13, 10.16], [-0.5, 0.5, 10.08], [-3.32, 2.36, 11.18], [-0.54, 3.42, 11.23], [-4.66, 4.66, 11.69], [-1.02, 1.83, 12.48], [0.54, 6.25, 12.97], [-2.38, 5.24, 13.03], [-5.24, 3.33, 13.98], [-2.31, 2.31, 14.05], [1.83, 6.73, 14.53], [-1.83, 3.88, 15.34], [-3.39, 5.17, 15.82], [-0.47, 0.47, 15.89], [-3.33, 2.38, 16.83], [-0.54, 3.39, 16.9], [-4.69, 4.69, 17.38], [-1.02, 1.83, 18.19], [0.54, 6.25, 18.67], [-2.38, 5.24, 18.74], [-5.24, 3.33, 19.69], [-2.31, 2.31, 19.75], [1.83, 6.73, 20.24], [-1.86, 3.9, 20.99], [-3.43, 5.15, 21.53], [-0.46, 0.46, 21.56], [-3.35, 2.37, 22.56], [-0.56, 3.41, 22.55], [-4.69, 4.69, 23.12], [-1.01, 1.83, 23.77], [0.45, 6.2, 24.35], [-2.49, 5.26, 24.39], [-5.13, 3.26, 25.43], [-2.11, 2.22, 25.46], [1.95, 6.85, 25.59], [1.54, 5.8, 50.38], [2.33, 3.16, 49.76], [4.24, 5.07, 47.42], [1.59, 5.85, 45.18], [2.37, 3.2, 44.21], [1.57, 5.83, 42.22], [2.35, 3.18, 41.25], [4.25, 5.09, 39.02], [1.59, 5.85, 36.79], [2.37, 3.2, 35.81], [1.57, 5.83, 33.83], [2.35, 3.18, 32.85], [4.26, 4.96, 30.44], [1.63, 5.81, 28.22], [3.98, 3.98, 26.52], [-1.88, 9.22, 50.38], [-1.1, 6.58, 49.76], [-4.9, 2.78, 47.42], [-1.83, 9.27, 45.18], [-1.05, 6.63, 44.21], [-1.86, 9.25, 42.22], [-1.08, 6.61, 41.25], [-4.88, 2.8, 39.02], [-1.83, 9.27, 36.79], [-1.05, 6.63, 35.81], [-1.86, 9.25, 33.83], [-1.08, 6.61, 32.85], [-4.75, 2.83, 30.55], [-7.45, 3.77, 28.75], [-0.98, 7.15, 27.41], [-3.03, 4.66, 50.38], [-2.24, 2.02, 49.76], [-0.33, 3.92, 47.42], [-2.97, 4.71, 45.18], [-2.19, 2.06, 44.21], [-3.0, 4.69, 42.22], [-2.22, 2.04, 41.25], [-0.31, 3.94, 39.02], [-2.97, 4.71, 36.79], [-2.19, 2.06, 35.81], [-3.0, 4.69, 33.83], [-2.22, 2.04, 32.85], [-0.36, 3.91, 30.38], [-3.09, 5.12, 28.27], [-1.6, 3.88, 26.29], [0.4, 1.23, 50.38], [-4.52, 10.01, 49.76], [-8.32, 6.21, 47.42], [0.45, 1.28, 45.18], [-4.47, 10.05, 44.21], [0.43, 1.26, 42.22], [-4.5, 10.03, 41.25], [-8.3, 6.23, 39.02], [0.45, 1.28, 36.79], [-4.47, 10.05, 35.81], [0.43, 1.26, 33.83], [-4.5, 10.03, 32.85], [-8.35, 6.32, 30.68], [0.49, 1.09, 28.26], [-4.39, 9.84, 27.75], [-6.45, 8.08, 50.38], [-5.66, 5.44, 49.76], [-3.76, 7.35, 47.42], [-6.4, 8.13, 45.18], [-5.62, 5.49, 44.21], [-6.42, 8.11, 42.22], [-5.64, 5.46, 41.25], [-3.74, 7.37, 39.02], [-6.4, 8.13, 36.79], [-5.62, 5.49, 35.81], [-6.42, 8.11, 33.83], [-5.64, 5.46, 32.85], [-3.68, 7.43, 30.73], [-6.19, 7.67, 28.38], [-6.49, 5.09, 26.4]], "relaxed_positions_A": [[-0.85, 7.12, 7.39], [-4.87, 6.28, 7.22], [-7.99, 5.13, 7.32], [-5.28, 9.0, 8.32], [-2.41, 8.04, 8.37], [-3.82, 6.67, 8.86], [-7.52, 3.85, 9.63], [-9.08, 5.13, 10.16], [-0.5, 6.21, 10.08], [-3.32, 8.07, 11.18], [-6.25, 3.42, 11.23], [-4.66, 10.37, 11.69], [-1.02, 7.54, 12.48], [-5.17, 6.25, 12.97], [-8.09, 5.24, 13.03], [-5.24, 9.03, 13.98], [-2.31, 8.02, 14.05], [-3.88, 6.73, 14.53], [-7.54, 3.88, 15.34], [-9.1, 5.17, 15.82], [-0.47, 6.18, 15.89], [-3.33, 8.09, 16.83], [-6.25, 3.39, 16.9], [-4.69, 10.39, 17.38], [-1.02, 7.54, 18.19], [-5.17, 6.25, 18.67], [-8.09, 5.24, 18.74], [-5.24, 9.03, 19.69], [-2.31, 8.02, 19.75], [-3.88, 6.73, 20.24], [-7.51, 3.86, 21.07], [-9.07, 5.16, 21.53], [-0.49, 6.2, 21.56], [-3.33, 8.08, 22.58], [-6.26, 3.41, 22.65], [-4.65, 10.41, 23.09], [-1.07, 7.52, 23.94], [-5.31, 6.17, 24.61], [-8.11, 5.26, 24.58], [-5.04, 9.11, 25.37], [-2.04, 7.67, 25.75], [-3.85, 6.85, 25.95], [-6.56, 7.12, 7.39], [-10.58, 6.28, 7.22], [3.43, 5.13, 7.32], [0.43, 3.29, 8.32], [-8.12, 8.04, 8.37], [-9.53, 6.67, 8.86], [-7.52, 9.56, 9.63], [2.34, 5.13, 10.16], [-6.2, 6.21, 10.08], [-9.02, 8.07, 11.18], [-6.25, 9.12, 11.23], [1.05, 4.66, 11.69], [-6.73, 7.54, 12.48], [0.54, 0.54, 12.97], [3.33, 5.24, 13.03], [0.47, 3.33, 13.98], [-8.02, 8.02, 14.05], [-9.58, 6.73, 14.53], [3.88, 3.88, 15.34], [2.31, 5.17, 15.82], [-6.18, 6.18, 15.89], [2.38, 2.38, 16.83], [-6.25, 9.1, 16.9], [1.02, 4.69, 17.38], [-6.73, 7.54, 18.19], [0.54, 0.54, 18.67], [3.33, 5.24, 18.74], [0.47, 3.33, 19.69], [-8.02, 8.02, 19.75], [-9.58, 6.73, 20.24], [-7.52, 9.58, 21.05], [2.33, 5.16, 21.49], [-6.17, 6.2, 21.64], [-9.03, 8.08, 22.53], [-6.23, 9.12, 22.63], [1.01, 4.7, 23.03], [-6.73, 7.57, 23.93], [0.5, 0.54, 24.37], [3.33, 5.23, 24.38], [0.59, 3.42, 25.29], [-7.94, 8.1, 25.45], [-9.59, 6.99, 25.75], [-0.85, 1.41, 7.39], [0.84, 6.28, 7.22], [-2.28, 5.13, 7.32], [-5.28, 3.29, 8.32], [-2.41, 2.33, 8.37], [1.88, 6.67, 8.86], [-1.81, 3.85, 9.63], [-3.37, 5.13, 10.16], [-0.5, 0.5, 10.08], [-3.32, 2.36, 11.18], [-0.54, 3.42, 11.23], [-4.66, 4.66, 11.69], [-1.02, 1.83, 12.48], [0.54, 6.25, 12.97], [-2.38, 5.24, 13.03], [-5.24, 3.33, 13.98], [-2.31, 2.31, 14.05], [1.83, 6.73, 14.53], [-1.83, 3.88, 15.34], [-3.39, 5.17, 15.82], [-0.47, 0.47, 15.89], [-3.33, 2.38, 16.83], [-0.54, 3.39, 16.9], [-4.69, 4.69, 17.38], [-1.02, 1.83, 18.19], [0.54, 6.25, 18.67], [-2.38, 5.24, 18.74], [-5.24, 3.33, 19.69], [-2.31, 2.31, 19.75], [1.83, 6.73, 20.24], [-1.86, 3.89, 21.03], [-3.43, 5.16, 21.51], [-0.46, 0.46, 21.56], [-3.35, 2.38, 22.54], [-0.55, 3.41, 22.56], [-4.69, 4.7, 23.14], [-1.0, 1.84, 23.83], [0.46, 6.22, 24.35], [-2.48, 5.22, 24.42], [-5.15, 3.28, 25.4], [-2.13, 2.24, 25.47], [1.93, 6.87, 25.66], [1.47, 5.77, 50.39], [2.26, 3.12, 49.76], [4.17, 5.03, 47.43], [1.52, 5.82, 45.18], [2.31, 3.17, 44.21], [1.5, 5.79, 42.22], [2.28, 3.15, 41.25], [4.18, 5.05, 39.02], [1.52, 5.82, 36.79], [2.31, 3.17, 35.82], [1.5, 5.79, 33.83], [2.28, 3.15, 32.86], [4.19, 4.97, 30.54], [1.53, 5.82, 28.26], [4.01, 4.0, 26.52], [-1.95, 9.19, 50.39], [-1.17, 6.55, 49.76], [-4.97, 2.75, 47.43], [-1.9, 9.24, 45.18], [-1.12, 6.59, 44.21], [-1.93, 9.22, 42.22], [-1.15, 6.57, 41.25], [-4.95, 2.77, 39.02], [-1.9, 9.24, 36.79], [-1.12, 6.59, 35.82], [-1.93, 9.22, 33.83], [-1.15, 6.57, 32.86], [-4.84, 2.83, 30.65], [-7.53, 3.7, 28.83], [-1.1, 7.08, 27.5], [-3.1, 4.62, 50.39], [-2.31, 1.98, 49.76], [-0.4, 3.89, 47.43], [-3.04, 4.67, 45.18], [-2.26, 2.03, 44.21], [-3.07, 4.65, 42.22], [-2.29, 2.01, 41.25], [-0.38, 3.91, 39.02], [-3.04, 4.67, 36.79], [-2.26, 2.03, 35.82], [-3.07, 4.65, 33.83], [-2.29, 2.01, 32.86], [-0.42, 3.9, 30.5], [-3.2, 5.03, 28.28], [-1.55, 3.85, 26.39], [0.33, 1.2, 50.39], [-4.59, 9.97, 49.76], [-8.39, 6.17, 47.43], [0.38, 1.25, 45.18], [-4.54, 10.02, 44.21], [0.36, 1.23, 42.22], [-4.57, 10.0, 41.25], [-8.37, 6.19, 39.02], [0.38, 1.25, 36.79], [-4.54, 10.02, 35.82], [0.36, 1.23, 33.83], [-4.57, 10.0, 32.86], [-8.41, 6.3, 30.7], [0.35, 1.07, 28.22], [-4.43, 9.78, 27.79], [-6.52, 8.05, 50.39], [-5.73, 5.41, 49.76], [-3.82, 7.32, 47.43], [-6.47, 8.1, 45.18], [-5.69, 5.45, 44.21], [-6.49, 8.08, 42.22], [-5.71, 5.43, 41.25], [-3.81, 7.34, 39.02], [-6.47, 8.1, 36.79], [-5.69, 5.45, 35.82], [-6.49, 8.08, 33.83], [-5.71, 5.43, 32.86], [-3.76, 7.37, 30.77], [-6.25, 7.61, 28.31], [-6.52, 5.0, 26.57]], "largest_force_eV_per_A": 0.068}, "notes_on_the_results": {"warnings": ["The joined cell has rearranged, moving an atom of Mg in BaMg₂Bi₂ by 2.2 Å, and another search could end elsewhere.", "The crystals have begun to react or mix, and the values include that. These atoms have lost at least half of their shortest bonds to their own crystal, and are bonded to the other: 1 Mg of BaMg₂Bi₂ (from Bi to O) and 1 Bi of BaMg₂Bi₂ (from Mg to Zr).", "The comparison with measurements had no search of the whole zone, and took every spin–orbit shift from r²SCAN, so it doesn't test how the edges of BaMg₂Bi₂ are found here."]}, "run_times": ["structure search with the learned potential PET-MAD and D3 (201 atoms): 521 s on 16 vCPUs (AMD EPYC).", "r²SCAN+rVV10 potentials and edges of a bulk crystal in our DFT code, 2 runs (5 to 12 atoms): 4 to 5 s each on 16 vCPUs (AMD EPYC).", "HSE06 band edges of a bulk crystal in our DFT code, 2 runs (5 to 12 atoms): 9 to 12 s each on 16 vCPUs (AMD EPYC).", "r²SCAN+rVV10 relaxation of a slab in our DFT code, 7 runs (75 to 201 atoms): 73 to 1,033 s each on 16 vCPUs (Intel Xeon).", "r²SCAN+rVV10 single point of a slab in our DFT code, 7 runs (75 to 201 atoms): 91 to 675 s each on 16 vCPUs (Intel Xeon).", "HSE06 band edges of ZrOS, at listed points and over the zone, in our DFT code (12 atoms): 17 s on 16 vCPUs (AMD EPYC).", "HSE06 band edges of BaMg₂Bi₂, at listed points and over the zone, in our DFT code (5 atoms): 14 s on 16 vCPUs (Intel Xeon).", "HSE06 band edges of BaMg₂Bi₂ over the zone, without and with spin–orbit coupling, each started from r²SCAN, in our DFT code (5 atoms): 392 s on 16 vCPUs (Intel Xeon)."]}